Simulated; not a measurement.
{"material": "Cu2Al3", "structure_type": "D513", "space_group": "P-3m1 (164)", "method": "Plane-wave PAW DFT, on a perfect, fully ordered crystal. r²SCAN, PBEsol and RPBE each relaxed it at 0 K within its space group, and searched its primitive cell for a lower electronic or magnetic state. Each keeps its own lattice. The main method is r²SCAN, whose lattice and moments any further method takes, with no such search. Spin–orbit coupling is left out unless it's named. The values are thermal means at 295 K over the interpolated bands' Fermi surface, of both spins. ρλ is the resistivity times the mean free path if every state has the same path, and at equal specularity and reflection a lower one usually means that walls and grain boundaries cost less. Its mean is that of the mean conductivity. The ballistic conductance is per area of the named plane. Sheets are counted in the double-zone scheme where the space group sticks bands together. These values have no lab check of their own.", "conventional_cell_by_method": {"r²SCAN": {"a_A": 4.102, "c_A": 4.9909}, "PBEsol": {"a_A": 4.0974, "c_A": 4.9839}, "RPBE": {"a_A": 4.1766, "c_A": 5.0885}}, "primitive_cell_in_r²SCAN": {"vectors_A": [[4.102, 0.0, 0.0], [-2.051, 3.5525, 0.0], [0.0, 0.0, 4.9909]], "fractional_sites": [["Al", 0.0, 0.0, 0.0], ["Al", 0.3333, 0.6667, 0.3502], ["Al", 0.6667, 0.3333, 0.6498], ["Cu", 0.3333, 0.6667, 0.8403], ["Cu", 0.6667, 0.3333, 0.1597]]}, "by_method": {"r²SCAN": {"rho_lambda_1e-16_ohm_m2": {"along a": 13.3, "along c": 15.3, "mean": 13.9}, "ballistic_conductance_1e15_S_m2": {"(0001)": 0.543, "(10-10)": 0.565, "(11-20)": 0.558, "(10-11)": 0.559, "mean over all planes": 0.54}, "area_of_both_spins_per_A2": 22.0, "mean_speed_1e5_m_s": 10.9, "states_per_eV_and_atom": 0.191}, "PBEsol": {"rho_lambda_1e-16_ohm_m2": {"along a": 12.6, "along c": 14.4, "mean": 13.2}, "ballistic_conductance_1e15_S_m2": {"(0001)": 0.575, "(10-10)": 0.592, "(11-20)": 0.588, "(10-11)": 0.587, "mean over all planes": 0.57}, "area_of_both_spins_per_A2": 23.2, "mean_speed_1e5_m_s": 10.2, "states_per_eV_and_atom": 0.23}, "RPBE": {"rho_lambda_1e-16_ohm_m2": {"along a": 12.2, "along c": 13.4, "mean": 12.6}, "ballistic_conductance_1e15_S_m2": {"(0001)": 0.609, "(10-10)": 0.615, "(11-20)": 0.612, "(10-11)": 0.613, "mean over all planes": 0.597}, "area_of_both_spins_per_A2": 24.3, "mean_speed_1e5_m_s": 9.8, "states_per_eV_and_atom": 0.269}, "r²SCAN with spin–orbit coupling": {"rho_lambda_1e-16_ohm_m2": {"along a": 13.4, "along c": 15.4, "mean": 14.0}, "ballistic_conductance_1e15_S_m2": {"(0001)": 0.54, "(10-10)": 0.561, "(11-20)": 0.554, "(10-11)": 0.554, "mean over all planes": 0.537}, "area_of_both_spins_per_A2": 21.9, "mean_speed_1e5_m_s": 10.9, "states_per_eV_and_atom": 0.19}, "LAK": {"rho_lambda_1e-16_ohm_m2": {"along a": 13.4, "along c": 15.3, "mean": 14.0}, "ballistic_conductance_1e15_S_m2": {"(0001)": 0.54, "(10-10)": 0.56, "(11-20)": 0.55, "(10-11)": 0.553, "mean over all planes": 0.535}, "area_of_both_spins_per_A2": 21.8, "mean_speed_1e5_m_s": 11.1, "states_per_eV_and_atom": 0.186}, "TASK": {"rho_lambda_1e-16_ohm_m2": {"along a": 13.7, "along c": 15.9, "mean": 14.4}, "ballistic_conductance_1e15_S_m2": {"(0001)": 0.522, "(10-10)": 0.549, "(11-20)": 0.538, "(10-11)": 0.54, "mean over all planes": 0.521}, "area_of_both_spins_per_A2": 21.2, "mean_speed_1e5_m_s": 11.4, "states_per_eV_and_atom": 0.177}, "HSE06": {"rho_lambda_1e-16_ohm_m2": {"along a": 13.1, "along c": 15.0, "mean": 13.7}, "ballistic_conductance_1e15_S_m2": {"(0001)": 0.552, "(10-10)": 0.573, "(11-20)": 0.564, "(10-11)": 0.565, "mean over all planes": 0.548}, "area_of_both_spins_per_A2": 22.3, "mean_speed_1e5_m_s": 12.4, "states_per_eV_and_atom": 0.174}}, "mean_rho_lambda": {"range_across_methods_as_percent_of_their_mean": 13.0, "over_copper's_in_the_same_functional": {"r²SCAN": 2.11, "PBEsol": 2.02, "RPBE": 1.81, "r²SCAN with spin–orbit coupling": 2.12, "LAK": 2.13, "TASK": 2.19, "HSE06": 2.08}}, "sheets_in_r²SCAN_at_0_K_with_at_least_1_percent_of_the_area": [{"copies": 1, "form": "open", "percent_of_the_area": 79.0, "mean_speed_1e5_m_s": 10.7}, {"copies": 1, "form": "closed, around holes", "percent_of_the_area": 9.6, "mean_speed_1e5_m_s": 10.3}, {"copies": 1, "form": "closed, around holes", "percent_of_the_area": 7.0, "mean_speed_1e5_m_s": 11.6}, {"copies": 1, "form": "closed, around holes", "percent_of_the_area": 3.9, "mean_speed_1e5_m_s": 14.6}], "percent_of_the_projected_states_within_0.1_eV_of_the_Fermi_level_in_r²SCAN": {"Al s": 12, "Al p": 63, "Al d": 1, "Cu s": 4, "Cu p": 8, "Cu d": 12}, "run_times": ["r²SCAN relaxation of the crystal, with a search for lower electronic states, in the DFT code (5 atoms): 61 s on 16 vCPUs (AMD EPYC).", "PBEsol relaxation of the crystal, with a search for lower electronic states, in the DFT code (5 atoms): 46 s on 32 vCPUs (AMD EPYC).", "RPBE relaxation of the crystal, with a search for lower electronic states, in the DFT code (5 atoms): 87 s on 32 vCPUs (Intel Xeon).", "r²SCAN Fermi surface, in the DFT code (5 atoms): 17 s on 16 vCPUs (AMD EPYC).", "PBEsol Fermi surface, in the DFT code (5 atoms): 14 s on 16 vCPUs (AMD EPYC).", "RPBE Fermi surface, in the DFT code (5 atoms): 12 s on 16 vCPUs (AMD EPYC).", "r²SCAN with spin–orbit coupling Fermi surface, in the DFT code (5 atoms): 34 s on 16 vCPUs (AMD EPYC).", "LAK Fermi surface, in the DFT code (5 atoms): 21 s on 16 vCPUs (AMD EPYC).", "TASK Fermi surface, in the DFT code (5 atoms): 14 s on 16 vCPUs (AMD EPYC).", "HSE06 Fermi surface, in the DFT code (5 atoms): 32 s on 16 vCPUs (AMD EPYC)."]}